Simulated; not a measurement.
{"property": "segregation of a dopant, solute or vacancy to a planar fault", "host": "Cu", "host_structure": "fcc", "fault": "top of the slip by 1/2[1 -1 0] on (1 1 0)", "guest": "Cl on a site of Cu", "series": ["Guests on sites of Cu at the top of the slip by 1/2[1 -1 0] on (1 1 0) in fcc Cu"], "definition": "A segregation energy is that of the cell with the guest at a site, less that with it at the reference, 10.8 Å from the fault's middle. A negative one means that the fault binds the guest. The crystal has slipped by 0.50 of the vector, where its energy is highest, so a negative one lowers the barrier to slip.", "method": "r²SCAN, with plane waves and PAW, in a fixed periodic cell of 136 sites, in which the faults lie 22 Å apart and the guest 8.8 Å from its images. The learned potential PET-MAD, which knows no charge, relaxed 15 starts, with the guest or its neighbours pushed off each site. r²SCAN relaxed every atom, from each ideal site, keeping each start's symmetry, with each atomic plane's centre held sideways. The plane waves faded out smoothly about a cutoff of 450 eV, with Gaussian smearing of 0.2 eV, and energies are taken to zero width. It was relaxed on 4×4×1 k-points, and its energy is on 7×7×2. The DFT code's search for lower electronic states ran on each final structure, on the coarser mesh, and included magnetic ones. PBEsol and RPBE repeated the main sites as single points on r²SCAN's structures, at 390 and 390 eV. The structures were scaled by 0.997 for PBEsol and 1.027 for RPBE, which brings the pure host to that functional's own volume. There is no spin–orbit coupling, and no vibration or temperature. Neighbours are listed out to 3.08 Å, or to 1.22 times the nearest one's distance if that is more.", "known_errors": "These segregation energies haven't been checked against measurements. Wider or longer cells, or denser k-meshes, moved the energies of ten substitutional solutes in nonmagnetic elemental metals by 0.005 eV (5%) on average, and at most by 0.02. Larger cells weren't tried in compounds. A search with three times the starts and no symmetry changed one of 13 cases drawn at random, none of them an interstitial, by over 0.01 eV. That was Ni in TiN, by 0.06, which can leave its site in several directions. A metal's expansion is an estimate, corrected by the finer mesh's stress and a guessed stiffness, and can differ by 0.05 Å from its relaxed structure's.", "segregation_energy_on_the_site_nearest_the_fault's_middle_eV": {"r2SCAN": -0.743, "PBEsol": -0.699, "RPBE": -0.625}, "agreement": "The methods agree on the sign. They span 0.118, or 17% of their mean size.", "sites": [{"height_ang": -0.75, "segregation_energy_eV": {"r2SCAN": -0.743, "PBEsol": -0.699, "RPBE": -0.625}, "r2SCAN": {"without_the_guest": {"neighbours_ang": "2 Cu at 2.328, 1 Cu at 2.465, 4 Cu at 2.476, 2 Cu at 2.528, 2 Cu at 2.932", "bader_charge_e": -0.02}, "neighbours_ang": "2 Cu at 2.360, 3 Cu at 2.530, 2 Cu at 2.540, 2 Cu at 2.662", "move_off_the_site_ang": 0.04, "bader_charge_e": -0.62, "segregation_on_the_coarser_mesh_eV": -0.752}}, {"height_ang": -1.9, "segregation_energy_eV": {"r2SCAN": -0.14, "PBEsol": -0.136, "RPBE": -0.124}, "r2SCAN": {"without_the_guest": {"neighbours_ang": "4 Cu at 2.476, 2 Cu at 2.528, 4 Cu at 2.551, 1 Cu at 2.557, 2 Cu at 2.932", "bader_charge_e": 0.01}, "neighbours_ang": "2 Cu at 2.445, 2 Cu at 2.452, 2 Cu at 2.639, 2 Cu at 2.753, 2 Cu at 2.776, 2 Cu at 2.823, 1 Cu at 2.894", "move_off_the_site_ang": 0.27, "bader_charge_e": -0.6, "segregation_on_the_coarser_mesh_eV": -0.161}}, {"height_ang": -3.21, "segregation_energy_eV": {"r2SCAN": -0.035}, "r2SCAN": {"without_the_guest": {"neighbours_ang": "1 Cu at 2.465, 1 Cu at 2.514, 4 Cu at 2.520, 2 Cu at 2.528, 4 Cu at 2.551", "bader_charge_e": 0.0}, "neighbours_ang": "1 Cu at 2.572, 4 Cu at 2.595, 2 Cu at 2.598, 1 Cu at 2.609, 4 Cu at 2.649", "move_off_the_site_ang": 0.0, "bader_charge_e": -0.6, "segregation_on_the_coarser_mesh_eV": -0.061}}, {"height_ang": -9.52, "segregation_energy_eV": {"r2SCAN": -0.021}, "r2SCAN": {"without_the_guest": {"neighbours_ang": "12 Cu at 2.529", "bader_charge_e": 0.0}, "neighbours_ang": "4 Cu at 2.602, 2 Cu at 2.609, 4 Cu at 2.615, 1 Cu at 2.622, 1 Cu at 2.640", "move_off_the_site_ang": 0.01, "bader_charge_e": -0.61, "segregation_on_the_coarser_mesh_eV": -0.019}}, {"height_ang": 10.78, "role": "the reference", "stands_at_eV": 0.0, "r2SCAN": {"without_the_guest": {"neighbours_ang": "12 Cu at 2.529", "bader_charge_e": 0.0}, "neighbours_ang": "2 Cu at 2.601, 8 Cu at 2.611, 2 Cu at 2.627", "move_off_the_site_ang": 0.0, "bader_charge_e": -0.61}}], "relaxation_volume_at_the_reference_from_the_cell's_pressure_r2SCAN_ang3": 8.4, "clean_fault_r2SCAN": {"energy_mJ_per_m2": 772, "expansion_along_the_normal_ang": 0.07, "volume_for_each_site_ang3": 11.47}, "perfect_crystal_r2SCAN": {"space_group": "Fm-3m (225)", "unstrained_cell_to_which_the_indices_refer": {"a_ang": 3.576, "b_ang": 3.576, "c_ang": 3.576, "alpha": 90.0, "beta": 90.0, "gamma": 90.0}, "bulk_modulus_at_fixed_shape_and_sites_GPa": 162}, "structures_r2SCAN": {"about": "The atoms are those nearest the guest, in Å from it, with z along the fault's normal.", "cell_ang": [[5.057, -7.151, 0.0], [5.057, 7.151, 0.0], [0.0, -1.788, 21.56]], "at_a_height_of_-0.75_ang": ["Cl 0.000 0.000 0.000", "Cu 0.000 1.722 1.612", "Cu 0.000 -1.729 1.607", "Cu 0.000 -0.008 -2.529", "Cu 1.322 1.811 -1.173", "Cu -1.322 1.811 -1.173", "Cu -1.322 -1.822 -1.176", "Cu 1.322 -1.822 -1.176", "Cu 2.662 -0.006 0.033", "Cu -2.662 -0.006 0.033", "Cu 1.305 -0.004 2.841", "Cu -1.305 -0.004 2.841", "Cu 2.538 1.770 1.563", "Cu -2.538 1.770 1.563", "Cu -2.538 -1.780 1.562", "Cu 2.538 -1.780 1.562", "Cu 0.000 3.519 0.069", "Cu 0.000 -3.531 0.065", "Cu 2.551 -0.005 -2.450", "Cu -2.551 -0.005 -2.450", "Cu 1.271 1.783 -3.697", "Cu -1.271 1.783 -3.697", "Cu 0.000 3.549 -2.428", "Cu -1.271 -1.794 -3.700", "Cu 1.271 -1.794 -3.700", "Cu 0.000 -3.560 -2.430", "Cu 3.814 1.814 -1.122", "Cu -3.814 1.814 -1.122", "Cu 2.528 3.570 0.072", "Cu -2.528 3.570 0.072"], "at_the_reference": ["Cl 0.000 0.000 0.000", "Cu 2.601 0.000 0.000", "Cu -2.601 0.000 0.000", "Cu 1.301 -1.842 1.312", "Cu 1.301 1.842 -1.312", "Cu -1.301 -1.842 1.312", "Cu -1.301 1.842 -1.312", "Cu 1.302 -1.843 -1.317", "Cu 1.302 1.843 1.317", "Cu -1.302 -1.843 -1.317", "Cu -1.302 1.843 1.317", "Cu 0.000 -0.002 -2.627", "Cu 0.000 0.002 2.627", "Cu 0.000 3.589 0.003", "Cu 0.000 -3.589 -0.003", "Cu 2.533 0.000 -2.556", "Cu 2.533 0.000 2.556", "Cu -2.533 0.000 -2.556", "Cu -2.533 0.000 2.556", "Cu -2.528 -3.576 0.000", "Cu -2.528 3.576 0.000", "Cu 3.797 -1.787 1.276", "Cu 3.797 1.787 -1.276", "Cu -3.797 -1.787 1.276", "Cu -3.797 1.787 -1.276", "Cu 0.000 -3.581 2.544", "Cu 0.000 3.581 -2.544", "Cu 0.000 3.583 2.547", "Cu 0.000 -3.583 -2.547", "Cu 1.265 -1.789 3.821"]}, "run_times": ["r²SCAN relaxation of the perfect crystal, in the DFT code (1 atoms): 12 s on 8 vCPUs (AMD EPYC).", "r²SCAN single points of the perfect crystal, in the DFT code (17 atoms): 338 s on 8 vCPUs (AMD EPYC).", "r²SCAN relaxations and single points along a slip, in the DFT code (17 atoms): 1,095 s on 16 vCPUs (AMD EPYC).", "a search of a guest's sites and forms on the learned potential PET-MAD (136 atoms): 57 s on 16 vCPUs (AMD EPYC).", "r²SCAN runs of the wide cell without a guest, in the DFT code, 2 runs (136 atoms): 98 to 1,100 s each on 16 vCPUs (AMD EPYC 9R45, Intel Xeon).", "r²SCAN relaxation and single point of a guest at one site, in the DFT code, 5 runs (136 atoms): 1,525 to 4,188 s each on 16 vCPUs (AMD EPYC, Intel Xeon, Intel Xeon 6975P-C, Intel Xeon Platinum 8259CL).", "PBEsol search for the perfect crystal's volume, in the DFT code (1 atoms): 4 s on 8 vCPUs (AMD EPYC).", "PBEsol single points on r²SCAN's structures, in the DFT code, 3 runs (136 atoms): 511 to 1,101 s each on 16 vCPUs (Intel Xeon 6975P-C, Intel Xeon Platinum 8488C).", "RPBE search for the perfect crystal's volume, in the DFT code (1 atoms): 6 s on 8 vCPUs (AMD EPYC).", "RPBE single points on r²SCAN's structures, in the DFT code, 3 runs (136 atoms): 619 to 809 s each on 16 vCPUs (Intel Xeon, Intel Xeon 6975P-C)."]}